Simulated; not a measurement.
{"subject": "Diffusion of W along the Σ13 (431)[-111] symmetric tilt boundary of Mo (bcc)", "series": ["Solutes and the host's own atoms diffusing along the Σ13 (431)[-111] symmetric tilt boundary of Mo (bcc), in which the moving element changes", "Diffusion of W along grain boundaries of Mo (bcc), in which the boundary changes", "Diffusion of W along the Σ13 (431)[-111] symmetric tilt boundary of metals, in which the host changes"], "method": "Plane-wave PAW r²SCAN, at a cutoff of 450 eV, with no spin–orbit coupling, zero-point energy, tunnelling or entropy. The periodic cell has 160 sites and one defect, 10.3 Å from its images. Its size is fixed, as are the atoms at its second boundary, 12.6 Å away. The perfect crystal's cell has 128 sites, and meshes that are about as dense. A learned potential proposed the defect's forms and the hops between them, some of several atoms at once, within about 4.5 Å of the boundary. An optimiser of ours then relaxed on r²SCAN's forces the forms that might be lowest, and the forms and saddles of the lowest routes, aiming at 0.03 eV/Å, on 4 k-points and with a Gaussian smearing of 0.25 eV. Those runs had no spin. It passed by those of the host's hops that the potential, corrected by the case's DFT results, put about 0.3 eV or more under their route's top. Hops in which atoms pass from site to site in a ring round the cell were left out. Each relaxed hop was traced from end to end, in steps that move no atom by more than about 1 Å, so a short one may have no points but its ends and its top. No frequencies were calculated. Each energy is a single point on 24 k-points, with a search for lower electronic states, extrapolated from a smearing of 0.15 eV. There the program solves a few k-points and interpolates to the rest, and the search's trials take a coarser mesh. The other methods are such single points on r²SCAN's deciding structures, on 24 k-points, scaled to their own volume of Mo: PBEsol (330 eV, lengths × 0.9932) and RPBE (330 eV, lengths × 1.008). Lengths, charges and moments are r²SCAN's. A route is a chain of hops that carries W on without end, at least partly along the named direction, and its migration barrier is its highest point over that defect's lowest form. A guest and its vacancy or extra atom travel together, within about half the cell's width, so routes on which they part are left out. Each activation energy counts from the lowest state in its own cell, so where the boundary binds the mover it can have a higher one than the crystal and still carry more. An activation energy adds the cost of forming that defect from the lowest state of W in the same cell, with the host's atoms taken from or given to the perfect crystal.", "known_errors": "In random cases without a gap, a second search, twice as hard and on another potential, changed the easiest direction's value by 0.03 eV on average (2% of the mean value), and by over 0.1 eV in 4 of 32, and the other direction's by 0.02 eV on average (1% of the mean value), and by over 0.1 eV in 3 of 32. In tests, mostly of metals' grain boundaries, a new search in a cell of about twice the area changed the easiest direction's value by 0.15 eV on average (8% of the mean value), and by over 0.1 eV in 7 of 12, and the other direction's by 0.13 eV on average (6% of the mean value), and by over 0.1 eV in 3 of 11. One ordered boundary or interface at 0 K isn't a real one, which is more disordered and has many routes.", "lab_check": "This sort missed its lab check, of activation energies in metals. Differences between guests in one metal were off by 0.41 eV, or 148% of their measured size. Differences between metals' self-diffusion were off by 0.50 eV, or 54% of their measured size. Most guests' measurements are of the triple product, which includes segregation, and were compared with the route's top over the guest in the perfect crystal. The median of three of our higher-energy boundaries stood for a polycrystal. Each was taken in its easiest direction, though a real polycrystal needs the harder ones too.", "clean_boundary": {"method": "r²SCAN", "crystal": "bcc", "sigma": 13, "disorientation_deg": 27.8, "energy_J_m2": 1.931, "excess_volume_A": 0.25, "work_of_separation_J_m2": 4.53, "roomiest_hole_radius_A": 2.06, "roomiest_hole_radius_in_the_bulk_A": 1.76, "repeat_in_coincidence_cells": 1, "found_by": "A search of 2,399 trials on interatomic potentials, ranked by the learned PET-MAD, varied the grains' slide, the boundary's number of atoms and its repeat, at the crystal's composition. r²SCAN relaxed the lowest candidates, and this is the lowest of those that ended soundly, or the simplest that ties with it."}, "in_the_perfect_crystal": [{"defect": "W on a site", "searched": {"PET-MAD": {"starts": 5, "forms": 1}, "r²SCAN": {"forms": 1}}, "forms": [{"form": "A", "W": {"neighbours_A": {"Mo": [2.73, 2.73, 2.73, 2.73, 2.73, 2.73, 2.73, 2.73, 3.15, 3.15, 3.15, 3.15, 3.15, 3.15]}, "next_atom_beyond_those_A": 4.46, "Voronoi_volume_A3": 15.7, "from_the_nearest_Mo_site_A": 0.0, "Bader_charge_e": -0.18}, "over_the_lowest_form_eV": {"r²SCAN": 0.0}}], "lowest_form_over_the_lowest_state_of_W_here_eV": {"r²SCAN": 0.0, "PBEsol": 0.0, "RPBE": 0.0}}, {"defect": "W in place of Mo, with one Mo vacancy", "searched": {"PET-MAD": {"starts": 25, "forms": 6, "paths": 16}, "r²SCAN": {"forms": 6, "paths": 1}}, "forms": [{"form": "A", "W": {"neighbours_A": {"Mo": [2.71, 2.71, 2.71, 2.71, 2.75, 2.75, 2.75, 2.75, 3.14, 3.14, 3.14, 3.14, 3.18]}, "next_atom_beyond_those_A": 4.41, "Voronoi_volume_A3": 15.9, "from_the_nearest_Mo_site_A": 0.03, "Bader_charge_e": -0.25}, "emptiest_Mo_site_before_it_was_emptied": {"neighbours_A": {"Mo": [2.73, 2.73, 2.73, 2.73, 2.73, 2.73, 2.73, 2.73, 3.15, 3.15, 3.15, 3.15, 3.15, 3.15]}, "next_atom_beyond_those_A": 4.46, "Voronoi_volume_A3": 15.6}, "nearest_atom_to_that_site_now_A": 2.71, "W_to_that_A": 3.12, "over_the_lowest_form_eV": {"r²SCAN": 0.0}}, {"form": "B", "W": {"neighbours_A": {"Mo": [2.7, 2.71, 2.71, 2.73, 2.73, 2.73, 2.73, 3.12, 3.13, 3.13, 3.16, 3.16, 3.16]}, "next_atom_beyond_those_A": 4.43, "Voronoi_volume_A3": 17.1, "from_the_nearest_Mo_site_A": 0.02, "Bader_charge_e": -0.12}, "emptiest_Mo_site_before_it_was_emptied": {"neighbours_A": {"Mo": [2.73, 2.73, 2.73, 2.73, 2.73, 2.73, 2.73, 2.73, 3.15, 3.15, 3.15, 3.15, 3.15, 3.15]}, "next_atom_beyond_those_A": 4.46, "Voronoi_volume_A3": 15.6}, "nearest_atom_to_that_site_now_A": 2.7, "W_to_that_A": 2.71, "over_the_lowest_form_eV": {"r²SCAN": 0.05}}], "lowest_form_over_the_lowest_state_of_W_here_eV": {"r²SCAN": 3.06, "PBEsol": 2.97, "RPBE": 2.76}, "main_hops": [{"hop": 1, "between_forms": ["B", "B"], "atoms_that_move_A": [["W", 2.69]], "W_at_the_top": {"neighbours_A": {"Mo": [2.67, 2.67, 2.67, 2.67, 2.67, 2.67]}, "next_atom_beyond_those_A": 3.37, "Voronoi_volume_A3": 19.4, "Bader_charge_e": -0.01}, "top_over_its_two_ends_eV": {"r²SCAN": [1.6, 1.6]}, "top_over_the_lowest_form_eV": {"r²SCAN": 1.65}}], "lowest_route_in_any_direction": {"hops_in_a_repeat": 5, "repeat_A": 2.74, "highest_hop": 1, "migration_barrier_eV": {"r²SCAN": 1.65, "PBEsol": 1.5, "RPBE": 1.45}}}, {"defect": "W as an interstitial, or on a site beside an interstitial Mo atom", "not_calculated": "The learned potential put this defect's forms, and any routes that it found, over 1 eV above another's."}], "at_the_boundary": [{"defect": "W on a site", "searched": {"PET-MAD": {"starts": 23, "forms": 7}, "r²SCAN": {"forms": 6}}, "forms": [{"form": "A", "W": {"height_A": 4.16, "neighbours_A": {"Mo": [2.66, 2.7, 2.7, 2.73, 2.73, 2.74, 2.74, 2.76, 3.13, 3.14, 3.15, 3.16, 3.17, 3.17]}, "next_atom_beyond_those_A": 4.35, "Voronoi_volume_A3": 15.5, "from_the_nearest_Mo_site_A": 0.02, "Bader_charge_e": -0.13}, "over_the_lowest_form_eV": {"r²SCAN": 0.0}}, {"form": "B", "W": {"height_A": 2.94, "neighbours_A": {"Mo": [2.66, 2.69, 2.7, 2.73, 2.73, 2.73, 2.78, 2.81, 3.01, 3.11, 3.13, 3.17, 3.18, 3.19]}, "next_atom_beyond_those_A": 4.38, "Voronoi_volume_A3": 15.5, "from_the_nearest_Mo_site_A": 0.02, "Bader_charge_e": -0.15}, "over_the_lowest_form_eV": {"r²SCAN": 0.02}}, {"form": "C", "W": {"height_A": 2.33, "neighbours_A": {"Mo": [2.56, 2.69, 2.7, 2.72, 2.73, 2.73, 2.78, 3.01, 3.09, 3.13, 3.14, 3.18, 3.27]}, "next_atom_beyond_those_A": 3.98, "Voronoi_volume_A3": 16.2, "from_the_nearest_Mo_site_A": 0.02, "Bader_charge_e": -0.15}, "over_the_lowest_form_eV": {"r²SCAN": 0.09}}], "lowest_form_over_the_lowest_state_of_W_here_eV": {"r²SCAN": 0.0, "PBEsol": 0.0, "RPBE": 0.0}}, {"defect": "W in place of Mo, with one Mo vacancy", "searched": {"PET-MAD": {"starts": 281, "forms": 261, "paths": 474}, "r²SCAN": {"forms": 55, "paths": 20, "further_tops_looked_at": 30}}, "forms": [{"form": "A", "W": {"height_A": 4.11, "neighbours_A": {"Mo": [2.65, 2.71, 2.71, 2.74, 2.74, 2.75, 2.76, 2.86, 3.13, 3.13, 3.14, 3.14, 3.17, 3.19]}, "next_atom_beyond_those_A": 4.36, "Voronoi_volume_A3": 15.7, "from_the_nearest_Mo_site_A": 0.1, "Bader_charge_e": -0.14}, "emptiest_Mo_site_before_it_was_emptied": {"height_A": 0.62, "neighbours_A": {"Mo": [2.49, 2.53, 2.67, 2.68, 2.73, 2.73, 2.86, 2.99, 3.01, 3.09, 3.14, 3.23]}, "next_atom_beyond_those_A": 4.17, "Voronoi_volume_A3": 15.5}, "nearest_atom_to_that_site_now_A": 2.18, "W_to_that_A": 5.13, "over_the_lowest_form_eV": {"r²SCAN": 0.0}}, {"form": "B", "W": {"height_A": 4.13, "neighbours_A": {"Mo": [2.61, 2.69, 2.7, 2.71, 2.75, 2.75, 2.75, 2.75, 3.12, 3.14, 3.15, 3.17, 3.17, 3.3]}, "next_atom_beyond_those_A": 4.35, "Voronoi_volume_A3": 15.5, "from_the_nearest_Mo_site_A": 0.05, "Bader_charge_e": -0.12}, "emptiest_Mo_site_before_it_was_emptied": {"height_A": 0.62, "neighbours_A": {"Mo": [2.49, 2.53, 2.67, 2.68, 2.73, 2.73, 2.86, 2.99, 3.01, 3.09, 3.14, 3.23]}, "next_atom_beyond_those_A": 4.17, "Voronoi_volume_A3": 15.5}, "nearest_atom_to_that_site_now_A": 2.2, "W_to_that_A": 5.04, "over_the_lowest_form_eV": {"r²SCAN": 0.02}}, {"form": "C", "W": {"height_A": 2.28, "neighbours_A": {"Mo": [2.56, 2.68, 2.7, 2.72, 2.74, 2.74, 2.84, 2.96, 3.07, 3.1, 3.15, 3.15, 3.21]}, "next_atom_beyond_those_A": 3.99, "Voronoi_volume_A3": 16.1, "from_the_nearest_Mo_site_A": 0.08, "Bader_charge_e": -0.15}, "emptiest_Mo_site_before_it_was_emptied": {"height_A": 0.62, "neighbours_A": {"Mo": [2.49, 2.53, 2.67, 2.68, 2.73, 2.73, 2.86, 2.99, 3.01, 3.09, 3.14, 3.23]}, "next_atom_beyond_those_A": 4.17, "Voronoi_volume_A3": 15.5}, "nearest_atom_to_that_site_now_A": 2.19, "W_to_that_A": 4.11, "over_the_lowest_form_eV": {"r²SCAN": 0.06}}, {"form": "D", "W": {"height_A": 2.26, "neighbours_A": {"Mo": [2.57, 2.67, 2.71, 2.72, 2.78, 2.86, 2.87, 3.09, 3.1, 3.16, 3.19, 3.26]}, "next_atom_beyond_those_A": 3.62, "Voronoi_volume_A3": 17.8, "from_the_nearest_Mo_site_A": 0.17, "Bader_charge_e": -0.11}, "emptiest_Mo_site_before_it_was_emptied": {"height_A": 1.72, "neighbours_A": {"Mo": [2.49, 2.66, 2.69, 2.73, 2.73, 2.73, 2.87, 3.01, 3.09, 3.14, 3.17]}, "next_atom_beyond_those_A": 3.35, "Voronoi_volume_A3": 16.4}, "nearest_atom_to_that_site_now_A": 2.04, "W_to_that_A": 2.58, "over_the_lowest_form_eV": {"r²SCAN": 0.39}}, {"form": "E", "W": {"height_A": 1.67, "neighbours_A": {"Mo": [2.53, 2.65, 2.69, 2.73, 2.8, 2.92, 2.92, 3.03, 3.09, 3.14, 3.15]}, "next_atom_beyond_those_A": 3.3, "Voronoi_volume_A3": 16.9, "from_the_nearest_Mo_site_A": 0.16, "Bader_charge_e": -0.15}, "emptiest_Mo_site_before_it_was_emptied": {"height_A": 2.33, "neighbours_A": {"Mo": [2.53, 2.69, 2.69, 2.72, 2.73, 2.73, 2.78, 3.01, 3.09, 3.13, 3.14, 3.19, 3.28]}, "next_atom_beyond_those_A": 3.98, "Voronoi_volume_A3": 16.2}, "nearest_atom_to_that_site_now_A": 1.31, "W_to_that_A": 2.61, "host_atoms_well_off_their_sites": 1, "over_the_lowest_form_eV": {"r²SCAN": 0.69}}], "lowest_form_over_the_lowest_state_of_W_here_eV": {"r²SCAN": 1.78, "PBEsol": 1.73, "RPBE": 1.64}, "main_hops": [{"hop": 1, "between_forms": ["one that isn't listed", "one that isn't listed"], "atoms_that_move_A": [["Mo", 2.44]], "Mo_at_the_top": {"height_A": 1.6, "neighbours_A": {"Mo": [2.53, 2.56, 2.78, 2.85, 3.02, 3.03, 3.13, 3.16], "W": [2.68]}, "next_atom_beyond_those_A": 3.38, "Voronoi_volume_A3": 18.9, "Bader_charge_e": 0.08}, "top": "A saddle that converged only to 0.19 eV/Å.", "top_over_the_lowest_form_eV": {"r²SCAN": 1.13}}, {"hop": 2, "between_forms": ["one that isn't listed", "one that isn't listed"], "atoms_that_move_A": [["Mo", 2.58]], "Mo_at_the_top": {"height_A": 0.61, "neighbours_A": {"Mo": [2.5, 2.57, 2.61, 2.74, 2.81, 2.99], "W": [2.51]}, "next_atom_beyond_those_A": 3.25, "Voronoi_volume_A3": 17.7, "Bader_charge_e": -0.17}, "top_over_the_lowest_form_eV": {"r²SCAN": 1.15}}, {"hop": 3, "between_forms": ["one that isn't listed", "D"], "atoms_that_move_A": [["Mo", 2.62]], "Mo_at_the_top": {"height_A": 1.71, "neighbours_A": {"Mo": [2.51, 2.59, 2.62, 2.66], "W": [2.62]}, "next_atom_beyond_those_A": 2.93, "Voronoi_volume_A3": 18.6, "Bader_charge_e": -0.0}, "top_over_the_lowest_form_eV": {"r²SCAN": 1.17}}, {"hop": 4, "between_forms": ["E", "D"], "atoms_that_move_A": [["W", 2.5], ["Mo", 1.24]], "W_at_the_top": {"height_A": 1.62, "neighbours_A": {"Mo": [2.57, 2.58, 2.67, 2.78, 2.78, 2.97, 2.98, 3.15, 3.18]}, "next_atom_beyond_those_A": 3.42, "Voronoi_volume_A3": 18.9, "Bader_charge_e": -0.04}, "top_over_its_two_ends_eV": {"r²SCAN": [0.48, 0.78]}, "top_over_the_lowest_form_eV": {"r²SCAN": 1.17}}], "lowest_route_along_[-111]": {"hops_in_a_repeat": 38, "repeat_A": {"[-111]": 0.91, "[2-57]": 9.28}, "highest_hop": 4, "migration_barrier_eV": {"r²SCAN": 1.17, "PBEsol": 1.14, "RPBE": 1.07}}, "lowest_route_along_[2-57]": {"hops_in_a_repeat": 38, "repeat_A": {"[-111]": 0.91, "[2-57]": 9.28}, "highest_hop": 4, "migration_barrier_eV": {"r²SCAN": 1.17, "PBEsol": 1.14, "RPBE": 1.07}}}, {"defect": "W as an interstitial, or on a site beside an interstitial Mo atom", "searched": {"PET-MAD": {"starts": 188, "forms": 44, "paths": 504}, "r²SCAN": {"forms": 30, "paths": 16, "further_tops_looked_at": 13}}, "forms": [{"form": "A", "W": {"height_A": 2.99, "neighbours_A": {"Mo": [2.69, 2.71, 2.72, 2.74, 2.75, 2.75, 2.76, 2.81, 2.99, 3.04, 3.12, 3.14, 3.14, 3.21]}, "next_atom_beyond_those_A": 4.37, "Voronoi_volume_A3": 15.6, "from_the_nearest_Mo_site_A": 0.09, "Bader_charge_e": -0.14}, "Mo_atom_farthest_off_a_site": {"height_A": 0.5, "neighbours_A": {"Mo": [2.3, 2.43, 2.46, 2.66, 2.72, 2.75, 2.79, 2.8, 2.9, 3.05]}, "next_atom_beyond_those_A": 3.7, "Voronoi_volume_A3": 14.5, "from_the_nearest_Mo_site_A": 1.58}, "W_to_that_A": 4.37, "host_atoms_well_off_their_sites": 1, "over_the_lowest_form_eV": {"r²SCAN": 0.0}}, {"form": "B", "W": {"height_A": 2.96, "neighbours_A": {"Mo": [2.64, 2.71, 2.72, 2.72, 2.73, 2.73, 2.75, 2.83, 3.03, 3.11, 3.12, 3.2, 3.2, 3.21]}, "next_atom_beyond_those_A": 4.21, "Voronoi_volume_A3": 15.6, "from_the_nearest_Mo_site_A": 0.04, "Bader_charge_e": -0.17}, "Mo_atom_farthest_off_a_site": {"height_A": 0.48, "neighbours_A": {"Mo": [2.3, 2.43, 2.47, 2.65, 2.72, 2.74, 2.78, 2.82, 2.91, 3.06]}, "next_atom_beyond_those_A": 3.67, "Voronoi_volume_A3": 14.5, "from_the_nearest_Mo_site_A": 1.56}, "W_to_that_A": 4.21, "host_atoms_well_off_their_sites": 1, "over_the_lowest_form_eV": {"r²SCAN": 0.02}}, {"form": "C", "W": {"height_A": 4.27, "neighbours_A": {"Mo": [2.64, 2.65, 2.66, 2.69, 2.75, 2.75, 2.76, 2.79, 3.09, 3.12, 3.19, 3.19, 3.2, 3.22]}, "next_atom_beyond_those_A": 3.92, "Voronoi_volume_A3": 15.5, "from_the_nearest_Mo_site_A": 0.13, "Bader_charge_e": -0.16}, "Mo_atom_farthest_off_a_site": {"height_A": 0.46, "neighbours_A": {"Mo": [2.29, 2.43, 2.48, 2.65, 2.72, 2.76, 2.77, 2.82, 2.91, 3.06]}, "next_atom_beyond_those_A": 3.66, "Voronoi_volume_A3": 14.5, "from_the_nearest_Mo_site_A": 1.54}, "W_to_that_A": 3.92, "host_atoms_well_off_their_sites": 1, "over_the_lowest_form_eV": {"r²SCAN": 0.03}}, {"form": "D", "W": {"height_A": 1.8, "neighbours_A": {"Mo": [2.57, 2.65, 2.69, 2.7, 2.8, 2.82, 2.83, 2.9, 3.01, 3.05, 3.16, 3.22, 3.32]}, "next_atom_beyond_those_A": 3.78, "Voronoi_volume_A3": 16.4, "from_the_nearest_Mo_site_A": 0.16, "Bader_charge_e": -0.09}, "Mo_atom_farthest_off_a_site": {"height_A": 0.48, "neighbours_A": {"Mo": [2.3, 2.43, 2.47, 2.65, 2.73, 2.77, 2.79, 2.82, 3.05], "W": [2.9]}, "next_atom_beyond_those_A": 3.66, "Voronoi_volume_A3": 14.5, "from_the_nearest_Mo_site_A": 1.55}, "W_to_that_A": 2.9, "host_atoms_well_off_their_sites": 1, "over_the_lowest_form_eV": {"r²SCAN": 0.1}}, {"form": "E", "W": {"height_A": 1.93, "neighbours_A": {"Mo": [2.46, 2.53, 2.62, 2.64, 2.69, 2.79, 2.83, 2.85, 2.96, 3.07]}, "next_atom_beyond_those_A": 3.24, "Voronoi_volume_A3": 15.1, "from_the_nearest_Mo_site_A": 0.34, "Bader_charge_e": -0.23}, "Mo_atom_farthest_off_a_site": {"height_A": 0.47, "neighbours_A": {"Mo": [2.29, 2.47, 2.64, 2.72, 2.77, 2.79, 2.84, 2.9, 3.03], "W": [2.46]}, "next_atom_beyond_those_A": 3.65, "Voronoi_volume_A3": 14.6, "from_the_nearest_Mo_site_A": 1.53}, "W_to_that_A": 2.46, "host_atoms_well_off_their_sites": 1, "over_the_lowest_form_eV": {"r²SCAN": 0.15}}, {"form": "F", "W": {"height_A": 1.49, "neighbours_A": {"Mo": [2.35, 2.43, 2.64, 2.69, 2.75, 2.83, 2.93, 2.97]}, "next_atom_beyond_those_A": 2.98, "Voronoi_volume_A3": 14.9, "from_the_nearest_Mo_site_A": 0.72, "Bader_charge_e": -0.23}, "Mo_atom_farthest_off_a_site": {"height_A": 0.54, "neighbours_A": {"W": [2.35], "Mo": [2.4, 2.46, 2.66, 2.72, 2.74, 2.77, 2.79, 2.89, 3.08]}, "next_atom_beyond_those_A": 3.72, "Voronoi_volume_A3": 14.5, "from_the_nearest_Mo_site_A": 1.63}, "W_to_that_A": 2.35, "host_atoms_well_off_their_sites": 1, "over_the_lowest_form_eV": {"r²SCAN": 0.24}}, {"form": "G", "W": {"height_A": 1.64, "neighbours_A": {"Mo": [2.46, 2.51, 2.58, 2.58, 2.65, 2.82, 2.93]}, "next_atom_beyond_those_A": 3.14, "Voronoi_volume_A3": 15.9, "from_the_nearest_Mo_site_A": 1.38, "Bader_charge_e": -0.14}, "Mo_atom_farthest_off_a_site": {"height_A": 1.0, "neighbours_A": {"Mo": [2.47, 2.57, 2.57, 2.57, 2.78, 2.88, 2.91, 2.93], "W": [2.58]}, "next_atom_beyond_those_A": 3.17, "Voronoi_volume_A3": 15.3, "from_the_nearest_Mo_site_A": 1.44}, "W_to_that_A": 2.58, "host_atoms_well_off_their_sites": 2, "over_the_lowest_form_eV": {"r²SCAN": 0.6}}], "lowest_form_over_the_lowest_state_of_W_here_eV": {"r²SCAN": 2.24, "PBEsol": 2.17, "RPBE": 2.07}, "main_hops": [{"hop": 1, "between_forms": ["F", "G"], "atoms_that_move_A": [["Mo", 1.34], ["W", 1.13]], "W_at_the_top": {"height_A": 1.61, "neighbours_A": {"Mo": [2.39, 2.45, 2.53, 2.63, 2.74, 2.81, 2.84, 3.01, 3.03, 3.06]}, "next_atom_beyond_those_A": 3.41, "Voronoi_volume_A3": 15.3, "Bader_charge_e": -0.19}, "top_over_its_two_ends_eV": {"r²SCAN": [0.59, 0.23]}, "top_over_the_lowest_form_eV": {"r²SCAN": 0.83}}, {"hop": 2, "between_forms": ["F", "one that isn't listed"], "atoms_that_move_A": [["Mo", 2.67]], "Mo_at_the_top": {"height_A": 0.42, "neighbours_A": {"Mo": [2.32, 2.39, 2.45, 2.49, 2.74], "W": [2.61]}, "next_atom_beyond_those_A": 3.0, "Voronoi_volume_A3": 15.0, "Bader_charge_e": -0.15}, "top_over_the_lowest_form_eV": {"r²SCAN": 1.11}}, {"hop": 3, "between_forms": ["one that isn't listed", "one that isn't listed"], "atoms_that_move_A": [["Mo", 2.74]], "Mo_at_the_top": {"height_A": 0.47, "neighbours_A": {"Mo": [2.32, 2.42, 2.42, 2.47, 2.73, 2.74, 2.82]}, "next_atom_beyond_those_A": 3.17, "Voronoi_volume_A3": 15.1, "Bader_charge_e": -0.16}, "top_over_the_lowest_form_eV": {"r²SCAN": 1.11}}, {"hop": 4, "between_forms": ["one that isn't listed", "one that isn't listed"], "atoms_that_move_A": [["Mo", 2.71]], "Mo_at_the_top": {"height_A": 0.46, "neighbours_A": {"Mo": [2.32, 2.42, 2.43, 2.46, 2.75, 2.75, 2.82]}, "next_atom_beyond_those_A": 3.18, "Voronoi_volume_A3": 15.2, "Bader_charge_e": -0.15}, "top_over_the_lowest_form_eV": {"r²SCAN": 1.11}}, {"hop": 5, "between_forms": ["D", "E"], "atoms_that_move_A": [["Mo", 2.75]], "Mo_at_the_top": {"height_A": 0.36, "neighbours_A": {"Mo": [2.31, 2.46, 2.52, 2.59, 2.74], "W": [2.43]}, "next_atom_beyond_those_A": 3.01, "Voronoi_volume_A3": 15.2, "Bader_charge_e": -0.15}, "top_over_its_two_ends_eV": {"r²SCAN": [1.06, 1.01]}, "top_over_the_lowest_form_eV": {"r²SCAN": 1.16}}], "lowest_route_along_[-111]": {"hops_in_a_repeat": 28, "repeat_A": {"[-111]": 0.91, "[2-57]": 9.28}, "highest_hop": 5, "migration_barrier_eV": {"r²SCAN": 1.16, "PBEsol": 1.2, "RPBE": 1.13}}, "lowest_route_along_[2-57]": {"hops_in_a_repeat": 28, "repeat_A": {"[-111]": 0.91, "[2-57]": 9.28}, "highest_hop": 5, "migration_barrier_eV": {"r²SCAN": 1.16, "PBEsol": 1.2, "RPBE": 1.13}}}], "result": {"in the perfect crystal": {"carried_in_r²SCAN_by": "W in place of Mo, with one Mo vacancy", "activation_energy_eV": {"r²SCAN": 4.71, "PBEsol": 4.47, "RPBE": 4.21}}, "along [-111]": {"carried_in_r²SCAN_by": "W in place of Mo, with one Mo vacancy", "activation_energy_eV": {"r²SCAN": 2.95, "PBEsol": 2.87, "RPBE": 2.7}}, "along [2-57]": {"carried_in_r²SCAN_by": "W in place of Mo, with one Mo vacancy", "activation_energy_eV": {"r²SCAN": 2.95, "PBEsol": 2.87, "RPBE": 2.7}}, "segregation_energy_eV_negative_if_bound": {"r²SCAN": 0.01, "PBEsol": 0.01, "RPBE": 0.01}, "easiest_top_over_the_lowest_state_in_the_perfect_crystal_eV": {"r²SCAN": 2.97, "PBEsol": 2.88, "RPBE": 2.71}, "easiest_direction_less_the_perfect_crystal_eV": {"r²SCAN": -1.76, "PBEsol": -1.6, "RPBE": -1.51}, "agreement": "The methods agree on the sign. In r²SCAN, PBEsol and RPBE the activation energy is lower along the boundary. They span 0.25 eV, or 14% of the largest.", "with_the_segregation_energy_counted": {"about": "That difference plus the segregation energy is the change in the activation energy of the flux of W, while it's dilute and in equilibrium with the perfect crystal. A strongly bound one soon fills its sites, and then gains less.", "easiest_direction_less_the_perfect_crystal_eV": {"r²SCAN": -1.75, "PBEsol": -1.59, "RPBE": -1.5}, "agreement": "The methods agree on the sign. In r²SCAN, PBEsol and RPBE that flux has a lower activation energy along the boundary. They span 0.25 eV, or 14% of the largest."}, "log10_rates": {"about": "The common logarithm of (kT/h) exp(−E/kT), per second, with that activation energy as E. The prefactor is assumed, and entropies and correlation are left out, so it may be off by a few powers of ten.", "at_100_C": {"easiest direction": {"r²SCAN": -27.0, "PBEsol": -25.9, "RPBE": -23.6, "spread": 3.4}, "perfect crystal": {"r²SCAN": -50.7, "PBEsol": -47.5, "RPBE": -44.0, "spread": 6.7}}, "at_400_C": {"easiest direction": {"r²SCAN": -8.9, "PBEsol": -8.3, "RPBE": -7.1, "spread": 1.8}, "perfect crystal": {"r²SCAN": -22.1, "PBEsol": -20.3, "RPBE": -18.4, "spread": 3.7}}}}, "structures": {"of": "W in place of Mo, with one Mo vacancy, at the boundary, relaxed in r²SCAN", "cell_A": [[10.9146, 0.0, 0.0], [-4.5478, 9.2756, 0.0], [0.0, 0.0, 25.2111]], "boundary_at_z_A": 12.61, "symbols": "Mo Mo Mo Mo Mo Mo Mo Mo Mo Mo Mo Mo Mo Mo Mo Mo Mo Mo Mo Mo Mo Mo Mo Mo Mo Mo Mo Mo Mo Mo Mo Mo Mo Mo Mo Mo Mo Mo Mo Mo Mo Mo Mo Mo Mo Mo Mo Mo Mo Mo Mo Mo Mo Mo Mo Mo Mo Mo Mo Mo Mo Mo Mo Mo Mo Mo Mo Mo Mo Mo Mo Mo Mo Mo Mo Mo Mo Mo Mo Mo Mo Mo Mo Mo Mo Mo Mo Mo Mo Mo Mo Mo Mo Mo Mo Mo Mo Mo Mo Mo Mo Mo Mo Mo Mo Mo Mo Mo Mo Mo Mo Mo Mo Mo Mo Mo Mo Mo Mo Mo Mo Mo Mo Mo Mo Mo Mo Mo Mo Mo Mo Mo Mo Mo Mo Mo Mo Mo Mo Mo Mo Mo Mo Mo Mo Mo Mo Mo Mo Mo Mo Mo Mo Mo Mo Mo Mo Mo W", "lowest_form_A": [[1.45, 1.66, 0.62], [0.68, 4.21, 0.9], [2.59, 6.84, 1.72], [2.14, 2.2, 23.5], [1.14, 8.85, 24.31], [1.9, 6.3, 24.59], [4.18, 1.66, 0.62], [3.41, 4.21, 0.9], [5.32, 6.84, 1.72], [4.87, 2.2, 23.5], [3.86, 8.85, 24.31], [4.63, 6.3, 24.59], [6.9, 1.66, 0.62], [6.14, 4.21, 0.9], [8.05, 6.84, 1.72], [7.6, 2.2, 23.5], [6.59, 8.85, 24.31], [7.36, 6.3, 24.59], [9.63, 1.66, 0.62], [8.87, 4.21, 0.9], [10.78, 6.84, 1.72], [10.32, 2.2, 23.5], [9.32, 8.85, 24.31], [10.09, 6.3, 24.59], [1.55, 9.24, 2.34], [2.45, 2.51, 2.96], [1.59, 4.97, 3.47], [3.38, 7.47, 4.17], [1.56, 0.7, 4.79], [0.63, 3.2, 5.4], [2.47, 5.68, 6.0], [1.54, 8.19, 6.65], [2.46, 1.41, 7.27], [1.53, 3.9, 7.89], [2.43, 8.89, 9.16], [0.6, 2.11, 9.75], [2.43, 4.63, 10.35], [1.46, 7.03, 10.93], [2.44, 0.4, 11.69], [1.61, 2.94, 12.04], [2.22, 7.66, 13.23], [3.03, 5.11, 13.46], [1.1, 2.46, 14.36], [2.11, 0.04, 14.93], [1.22, 6.78, 15.52], [2.07, 4.33, 16.03], [0.26, 1.82, 16.73], [2.1, 8.59, 17.36], [3.01, 6.08, 17.95], [1.15, 3.59, 18.55], [2.08, 1.07, 19.22], [1.15, 7.86, 19.81], [2.06, 5.36, 20.42], [2.97, 2.85, 21.04], [1.17, 0.34, 21.74], [2.94, 7.16, 22.26], [1.12, 4.61, 22.87], [4.28, 9.24, 2.34], [5.17, 2.51, 2.95], [4.32, 4.97, 3.47], [6.11, 7.47, 4.17], [4.28, 0.7, 4.79], [3.35, 3.2, 5.4], [5.2, 5.68, 5.99], [4.27, 8.19, 6.65], [5.2, 1.4, 7.25], [4.27, 3.91, 7.86], [3.35, 6.4, 8.48], [5.16, 8.91, 9.16], [3.38, 2.1, 9.7], [5.19, 4.65, 10.3], [4.18, 7.05, 10.91], [5.18, 0.4, 11.69], [4.43, 2.94, 12.0], [4.94, 7.63, 13.22], [5.73, 5.09, 13.44], [3.81, 2.46, 14.32], [4.85, 0.06, 14.93], [3.95, 6.79, 15.53], [4.8, 4.32, 16.03], [3.0, 1.81, 16.76], [4.82, 8.59, 17.35], [5.75, 6.07, 17.95], [3.89, 3.59, 18.55], [4.82, 1.07, 19.23], [3.88, 7.86, 19.81], [4.79, 5.36, 20.42], [5.7, 2.85, 21.04], [3.9, 0.35, 21.74], [5.66, 7.16, 22.26], [3.85, 4.61, 22.87], [7.01, 9.24, 2.34], [7.9, 2.51, 2.95], [7.05, 4.97, 3.46], [8.84, 7.47, 4.17], [7.01, 0.7, 4.79], [6.09, 3.2, 5.4], [7.93, 5.68, 5.99], [7.0, 8.19, 6.66], [7.93, 1.4, 7.25], [7.0, 3.9, 7.84], [6.08, 6.41, 8.47], [7.89, 8.92, 9.18], [6.11, 2.09, 9.67], [7.91, 4.64, 10.28], [6.91, 7.07, 10.9], [7.93, 0.41, 11.69], [7.22, 2.95, 11.95], [7.66, 7.64, 13.21], [8.52, 5.06, 13.33], [6.58, 2.48, 14.28], [7.59, 0.09, 14.91], [6.68, 6.76, 15.51], [7.55, 4.29, 15.99], [5.73, 1.82, 16.73], [7.55, 8.58, 17.35], [8.47, 6.07, 17.94], [6.62, 3.58, 18.54], [7.54, 1.08, 19.22], [6.6, 7.86, 19.81], [7.52, 5.35, 20.41], [8.43, 2.85, 21.04], [6.63, 0.35, 21.74], [8.39, 7.16, 22.26], [6.58, 4.61, 22.87], [9.74, 9.24, 2.34], [10.63, 2.51, 2.96], [9.78, 4.97, 3.47], [11.57, 7.47, 4.17], [9.74, 0.7, 4.8], [8.82, 3.2, 5.4], [10.66, 5.68, 6.0], [9.73, 8.19, 6.66], [10.66, 1.41, 7.26], [9.73, 3.9, 7.88], [8.82, 6.4, 8.48], [10.62, 8.9, 9.17], [8.84, 2.08, 9.7], [10.57, 4.56, 10.48], [9.64, 7.02, 10.93], [10.62, 0.44, 11.76], [10.39, 7.67, 13.22], [11.23, 5.15, 13.23], [9.37, 2.52, 14.05], [10.29, 0.09, 14.89], [9.41, 6.75, 15.5], [10.25, 4.3, 15.97], [8.47, 1.82, 16.7], [10.28, 8.58, 17.36], [11.19, 6.08, 17.95], [9.34, 3.59, 18.54], [10.27, 1.08, 19.22], [9.33, 7.86, 19.81], [10.25, 5.36, 20.41], [11.16, 2.85, 21.03], [9.36, 0.35, 21.74], [11.12, 7.16, 22.26], [9.31, 4.61, 22.87], [0.61, 6.38, 8.5]], "top_of_the_easiest_route_A": [[1.45, 1.66, 0.62], [0.68, 4.21, 0.9], [2.59, 6.84, 1.72], [2.14, 2.2, 23.5], [1.14, 8.85, 24.31], [1.9, 6.3, 24.59], [4.18, 1.66, 0.62], [3.41, 4.21, 0.9], [5.32, 6.84, 1.72], [4.87, 2.2, 23.5], [3.86, 8.85, 24.31], [4.63, 6.3, 24.59], [6.9, 1.66, 0.62], [6.14, 4.21, 0.9], [8.05, 6.84, 1.72], [7.6, 2.2, 23.5], [6.59, 8.85, 24.31], [7.36, 6.3, 24.59], [9.63, 1.66, 0.62], [8.87, 4.21, 0.9], [10.78, 6.84, 1.72], [10.32, 2.2, 23.5], [9.32, 8.85, 24.31], [10.09, 6.3, 24.59], [1.56, 9.24, 2.34], [2.46, 2.52, 2.96], [1.61, 4.98, 3.47], [3.4, 7.48, 4.18], [1.58, 0.71, 4.79], [0.68, 3.22, 5.42], [2.5, 5.7, 6.0], [1.58, 8.21, 6.66], [2.52, 1.42, 7.27], [1.61, 3.94, 7.93], [0.68, 6.42, 8.46], [2.47, 8.91, 9.24], [0.72, 2.11, 9.68], [2.54, 0.46, 11.74], [1.88, 3.38, 11.75], [2.17, 7.57, 13.03], [3.0, 5.06, 13.52], [1.09, 2.47, 14.14], [2.05, 0.05, 14.87], [1.17, 6.74, 15.5], [2.02, 4.29, 16.03], [0.22, 1.79, 16.72], [2.04, 8.56, 17.34], [2.96, 6.06, 17.95], [1.12, 3.57, 18.55], [2.05, 1.06, 19.22], [1.11, 7.85, 19.81], [2.04, 5.35, 20.42], [2.95, 2.84, 21.04], [1.15, 0.34, 21.74], [2.92, 7.16, 22.26], [1.11, 4.61, 22.87], [4.29, 9.24, 2.34], [5.19, 2.52, 2.96], [4.34, 4.98, 3.47], [6.13, 7.48, 4.17], [4.31, 0.71, 4.8], [3.38, 3.21, 5.4], [5.23, 5.7, 5.99], [4.3, 8.2, 6.66], [5.25, 1.42, 7.26], [4.3, 3.93, 7.87], [3.37, 6.44, 8.49], [5.22, 8.95, 9.16], [3.46, 2.09, 9.71], [5.14, 4.69, 10.28], [4.24, 7.11, 10.87], [5.32, 0.47, 11.85], [4.51, 2.95, 11.99], [4.9, 7.62, 13.2], [5.7, 5.07, 13.52], [3.76, 2.44, 14.28], [4.78, 0.01, 14.89], [3.88, 6.77, 15.5], [4.76, 4.29, 16.05], [2.94, 1.79, 16.72], [4.77, 8.57, 17.34], [5.69, 6.06, 17.96], [3.85, 3.57, 18.55], [4.78, 1.06, 19.22], [3.84, 7.85, 19.81], [4.76, 5.35, 20.42], [5.68, 2.84, 21.04], [3.88, 0.34, 21.74], [5.65, 7.16, 22.26], [3.84, 4.61, 22.87], [7.02, 9.25, 2.34], [7.92, 2.52, 2.95], [7.06, 4.98, 3.47], [8.87, 7.48, 4.17], [7.04, 0.71, 4.8], [6.11, 3.21, 5.4], [7.96, 5.7, 5.97], [7.03, 8.21, 6.65], [7.96, 1.4, 7.26], [7.04, 3.93, 7.85], [6.12, 6.43, 8.46], [7.93, 8.93, 9.16], [6.19, 2.11, 9.68], [7.94, 4.69, 10.26], [6.95, 7.08, 10.88], [8.04, 0.53, 11.78], [7.19, 3.03, 11.98], [7.65, 7.59, 13.2], [8.41, 5.05, 13.52], [6.51, 2.42, 14.3], [7.48, -0.0, 14.85], [6.62, 6.76, 15.53], [7.49, 4.29, 16.05], [5.68, 1.78, 16.73], [7.5, 8.57, 17.35], [8.43, 6.06, 17.96], [6.58, 3.57, 18.56], [7.51, 1.06, 19.22], [6.57, 7.85, 19.81], [7.49, 5.35, 20.42], [8.41, 2.84, 21.04], [6.61, 0.34, 21.74], [8.38, 7.16, 22.26], [6.57, 4.61, 22.87], [9.75, 9.24, 2.34], [10.65, 2.52, 2.95], [9.8, 4.97, 3.47], [11.59, 7.48, 4.17], [9.77, 0.72, 4.79], [8.85, 3.22, 5.39], [10.7, 5.7, 5.99], [9.76, 8.21, 6.66], [10.7, 1.42, 7.25], [9.76, 3.92, 7.82], [8.86, 6.44, 8.45], [10.71, 8.92, 9.2], [8.9, 2.12, 9.68], [10.64, 4.69, 10.26], [9.7, 7.11, 10.87], [10.78, 0.52, 11.78], [9.93, 3.01, 11.97], [10.36, 7.57, 13.2], [11.11, 5.06, 13.52], [9.24, 2.43, 14.28], [10.25, 0.04, 14.89], [9.35, 6.76, 15.53], [10.22, 4.27, 16.04], [8.4, 1.78, 16.73], [10.23, 8.56, 17.34], [11.15, 6.06, 17.96], [9.31, 3.57, 18.55], [10.24, 1.06, 19.22], [9.3, 7.85, 19.82], [10.22, 5.34, 20.42], [11.14, 2.84, 21.04], [9.34, 0.34, 21.74], [11.1, 7.16, 22.26], [9.3, 4.61, 22.87], [1.78, 6.05, 10.98]]}, "run_times": ["search for forms and paths on the learned potential PET-MAD, 28 runs (127 to 161 atoms): 2 to 3,818 s each on 8 vCPUs (AMD EPYC, AMD EPYC 9755, Intel Xeon).", "search for forms and paths on the learned potential PET-MAD, 3 runs (159 to 161 atoms): 35 to 2,185 s each on 16 vCPUs (Intel Xeon, Intel Xeon 6975P-C).", "force constants on the learned potential PET-MAD, from which DFT's optimiser starts, 34 runs (159 to 161 atoms): 43 to 306 s each on 8 vCPUs (AMD EPYC, AMD EPYC 9755, Intel Xeon).", "r²SCAN relaxations of forms, paths and saddles in the DFT code, 36 runs (159 to 161 atoms): 13 to 276 s each on one H100.", "r²SCAN single point, with a search for lower electronic states, in the DFT code, 28 runs (127 to 161 atoms): 32 to 67 s each on one H100.", "PBEsol stresses of the perfect crystal, for its lattice, in the DFT code (1 atoms): 5 s on 16 vCPUs (AMD EPYC).", "PBEsol single point, with a search for lower electronic states, in the DFT code, 15 runs (127 to 161 atoms): 22 to 32 s each on one H100.", "RPBE stresses of the perfect crystal, for its lattice, in the DFT code (1 atoms): 4 s on 16 vCPUs (AMD EPYC).", "RPBE single point, with a search for lower electronic states, in the DFT code, 15 runs (127 to 161 atoms): 16 to 31 s each on one H100.", "r²SCAN single point, with a search for lower electronic states, in the DFT code (160 atoms): 41 s on one H200.", "r²SCAN relaxations of forms, paths and saddles in the DFT code, 7 runs (127 to 128 atoms): 433 to 1,752 s each on 8 vCPUs (Intel Xeon).", "r²SCAN single point, with a search for lower electronic states, in the DFT code (128 atoms): 265 s on 16 vCPUs (AMD EPYC).", "PBEsol single point, with a search for lower electronic states, in the DFT code (128 atoms): 200 s on 16 vCPUs (AMD EPYC).", "RPBE single point, with a search for lower electronic states, in the DFT code (128 atoms): 136 s on 16 vCPUs (AMD EPYC)."]}